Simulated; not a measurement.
{"material": "P-1 In₄Sn₃O₁₂(100) on R-3c CaCO₃(21-34)", "family": "junctions of semiconductors and insulators", "design": {"substrate": "CaCO3", "film": "In4Sn3O12", "fit": 1}, "method": "One abrupt interface between two stoichiometric slabs in vacuum, at 0 K, with the film strained to the substrate. Indices are on the axes of each space group's standard setting. Each crystal was relaxed beforehand in r²SCAN+rVV10 in VASP. The learned potential PET-MAD ranked its faces and endings, and with D3 chose the arrangement, and but for magnetic metals and some other magnets set the film's thinning and inner displacements and each slab's far face, which DFT holds as they are. r²SCAN+rVV10 in our DFT code (PAW, 480 eV, dipole correction) relaxed up to 6 Å on each side of the interface, and the same atoms of each slab alone, for up to three pairs of endings. The values are those of the pair with the highest work of separation less the cost of its two cuts, which is the potential's less what the bare slabs gain in DFT. Band edges are those of the unstrained bulk crystals in HSE06, plus any spin–orbit shift from r²SCAN in VASP, lined up by the atoms' potentials in each slab's middle, and followed to the interface along any field there.", "check_against_measurements": {"summary": "The valence offsets were compared with published measurements on 103 pairs, whatever face was measured, and the conduction offsets on 40, many of them derived from measured gaps. They were 0.91 and 0.93 eV off (root mean square). Half of the valence offsets were within 0.38 eV, but 19 missed by over 1 eV, and the worst by 3.9 eV. Sorted afterwards, those with a face that is said to be made neutral by a partly filled plane, or with a warning of a field, did no better than predicting no change, and those with a gap of over 6 eV were about 1.2 eV off. The work and the dipole are unchecked. About a fifth of the library was added after this comparison: most of its magnets, ordered alloys and semimetals, every crystal of over 24 atoms, and those with Pr, Nd or a noble gas.", "properties": {"valence offset": {"bar": "missed, with a mean error in a change of 0.92 eV, against a bar of 0.35 and 1.76 for predicting no change", "least_change_taken_as_resolved": "0.95 eV"}, "conduction offset": {"bar": "missed, with a mean error in a change of 0.70 eV, against a bar of 0.35 and 1.42 for predicting no change", "least_change_taken_as_resolved": "0.95 eV"}}}, "known_limit": "Our DFT code often warns that a k-mesh, which is shifted off Γ, lacks the crystal's symmetry. For 107 bulk crystals with that warning, the HSE06 gaps were within 0.1 eV of VASP's. Its effect on the slabs is untested.", "warnings": ["Only those faces of In₄Sn₃O₁₂ that have small cells were tried, so it may have one of lower energy.", "In₄Sn₃O₁₂ is an ordered cell, which stands for a crystal whose mixed atoms are usually disordered.", "Nothing tests how far the two crystals would react in time, or whether this interface could be grown. Other faces, endings or oxygen contents can give very different values."], "caution": "Some of these results are doubtful; see the notes after them.", "substrate": {"formula": "CaCO3", "space_group": "R-3c", "lattice_lengths_A": [5.006, 5.006, 16.782], "face": "(21-34)", "cells_in_the_ending": 1, "outer_planes_before_relaxing": "O, O at 0.4 Å, O at 0.8 Å, Ca₂C₂ at 1.2 Å", "on_the_relaxed_bare_face": "each element's outermost atom lies at a depth of 0.0 Å for O, 0.7 Å for C and 0.8 Å for Ca", "hse06_gap_eV": 7.13, "r2scan_rvv10_gap_without_spin_orbit_coupling_eV": 5.76, "spin_orbit_coupling_included": false, "bare_ionisation_energy_eV": 7.7, "bare_electron_affinity_eV": 0.57}, "film": {"formula": "In4Sn3O12", "space_group": "P-1", "lattice_lengths_A": [6.178, 6.266, 12.492], "face": "(100)", "cells_in_the_ending": 1, "outer_planes_before_relaxing": "InSnO₄, In₂O₂ at 0.7 Å, SnO₂ at 1.5 Å, InO at 1.9 Å", "on_the_relaxed_bare_face": "each element's outermost atom lies at a depth of 0.0 Å for O, 0.4 Å for In and 0.5 Å for Sn", "note": "The lattice lengths are the unstrained crystal's, and the bare levels the strained film's.", "hse06_gap_eV": 2.78, "r2scan_rvv10_gap_without_spin_orbit_coupling_eV": 1.78, "spin_orbit_coupling_included": true, "bare_ionisation_energy_eV": 7.92, "bare_electron_affinity_eV": 5.14}, "fit": "1 cell of In₄Sn₃O₁₂(100) on 1 of CaCO₃(21-34), with [010] along [01-1-1], in 79.5 Å² and 272 atoms; the film is strained by +3.0% and +0.1% in the plane and −1.5% along its normal", "values": {"valence_offset_eV": 0.36, "conduction_offset_eV": -3.99, "work_of_separation_J_per_m2": 1.35, "shortest_distance_across_A": 2.21, "interface_dipole_eV": 0.57, "alignment": "straddling (type I), with the lower conduction edge in In₄Sn₃O₁₂ and the higher valence edge in In₄Sn₃O₁₂"}, "standard_errors": {}, "definitions": {"valence_offset_eV": "The film's valence edge less the substrate's.", "conduction_offset_eV": "The film's conduction edge less the substrate's.", "work_of_separation_J_per_m2": "The energy to part the interface into two relaxed slabs, with the film still strained.", "shortest_distance_across_A": "The shortest distance between an atom of the substrate and one of the film.", "interface_dipole_eV": "How far joining raises the film's levels against the substrate's, from where a common vacuum level puts them."}, "search": ["the learned potential PET-MAD, with D3's dispersion, relaxed 32 placings, and has a work of separation of 1.32 J/m² for this one", "CaCO₃ ends, before relaxing and in one cell of its face, in O, O at 0.4 Å, O at 0.8 Å, Ca₂C₂ at 1.2 Å", "In₄Sn₃O₁₂ ends, before relaxing and in one cell of its face, in InSnO₄, In₂O₂ at 0.7 Å, SnO₂ at 1.5 Å, InO at 1.9 Å"], "other_endings": [], "bonding": "shortest distance across 2.21 Å (In–O, the film's atom first); contacts within 1.17 times their covalent radii and 0.7 Å of both atoms' shortest: In–O 3.8 per nm² at 2.21–2.43 Å, Sn–O 1.3 per nm² at 2.21 Å, O–Ca 5.0 per nm² at 2.24–2.33 Å", "structure": {"cell_A": [[6.297, 0.0, 0.0], [-2.316, 12.633, 0.0], [0.0, 0.0, 56.0]], "symbols": "O O O Ca Ca C C O O O O O O Ca Ca C C O O O O O O Ca Ca C C O O O O O O Ca Ca C C O O O O O O Ca Ca C C O O O O O O Ca Ca C C O O O O O O Ca Ca C C O O O O O O Ca Ca C C O O O O O O Ca Ca C C O O O O O O Ca Ca C C O O O O O O Ca Ca C C O O O O O O Ca Ca C C O O O O O O O Sn In O O In In O O Sn In O O O O Sn Sn O O O O In Sn O O In In O O In Sn O O O O O O O O Sn In O O In In O O Sn In O O O O Sn Sn O O O O In Sn O O In In O O In Sn O O O O O O O O Sn In O O In In O O Sn In O O O O Sn Sn O O O O In Sn O O In In O O In Sn O O O O O O O O Sn In O O In In O O Sn In O O O O Sn Sn O O O O In Sn O O In In O O In Sn O O O O", "substrate_atoms": 120, "positions_from_the_learned_potential_A": [[-0.44, 5.56, 7.86], [3.1, 11.66, 7.59], [5.56, 1.21, 7.15], [4.72, 3.16, 8.11], [3.46, 9.51, 8.41], [4.79, 6.1, 8.34], [5.29, 0.25, 7.9], [2.55, 2.55, 8.32], [3.79, 5.34, 8.54], [1.78, 7.77, 8.95], [4.7, 7.37, 8.65], [1.34, 9.91, 9.21], [4.81, 0.53, 9.12], [0.55, 11.99, 9.54], [1.6, 5.5, 9.36], [2.13, 2.4, 9.5], [1.16, 8.7, 9.6], [-1.48, 10.79, 9.83], [1.65, 1.25, 9.89], [5.45, 3.27, 10.27], [2.13, 3.39, 10.34], [-0.32, 5.36, 10.76], [0.52, 8.44, 10.68], [4.8, 7.34, 11.04], [5.95, 1.09, 11.04], [4.21, 10.6, 10.92], [5.4, 4.26, 11.09], [2.72, 6.34, 11.4], [3.64, 9.44, 11.09], [1.01, 11.52, 11.78], [4.13, 11.48, 11.85], [3.88, 1.05, 12.15], [4.87, 4.13, 12.25], [2.8, 3.11, 12.54], [1.66, 9.39, 12.54], [2.23, 6.23, 12.57], [1.05, 12.56, 12.55], [0.77, 2.0, 12.91], [1.73, 5.12, 12.96], [-0.9, 7.2, 13.3], [2.24, 7.26, 13.35], [-0.39, 9.34, 13.69], [0.57, 12.46, 13.74], [-1.48, 11.38, 14.09], [-0.33, 5.06, 14.09], [0.25, 1.9, 14.09], [-0.9, 8.22, 14.09], [2.76, 10.3, 14.43], [6.04, 0.79, 14.48], [3.4, 2.86, 14.83], [0.25, 2.93, 14.88], [3.91, 5.01, 15.22], [-1.42, 8.13, 15.27], [2.82, 7.05, 15.61], [3.98, 0.73, 15.61], [2.24, 10.2, 15.61], [3.4, 3.89, 15.61], [0.77, 5.97, 15.96], [1.73, 9.09, 16.01], [-0.9, 11.17, 16.35], [2.24, 11.23, 16.4], [1.92, 0.67, 16.75], [2.89, 3.79, 16.8], [0.83, 2.71, 17.14], [-0.33, 9.03, 17.14], [0.25, 5.87, 17.14], [-0.9, 12.19, 17.14], [5.07, 1.63, 17.49], [-0.26, 4.75, 17.53], [3.4, 6.83, 17.88], [0.25, 6.9, 17.93], [3.91, 8.97, 18.27], [-1.42, 12.09, 18.32], [2.82, 11.01, 18.67], [3.98, 4.7, 18.67], [4.56, 1.54, 18.67], [3.4, 7.86, 18.67], [0.77, 9.93, 19.01], [4.05, 0.42, 19.06], [1.41, 2.5, 19.41], [4.56, 2.56, 19.45], [1.92, 4.64, 19.8], [2.91, 7.77, 19.85], [0.83, 6.66, 20.19], [2.03, 0.35, 20.22], [0.32, 9.84, 20.22], [1.42, 3.53, 20.2], [5.09, 5.54, 20.51], [-0.23, 8.75, 20.61], [3.61, 10.9, 20.86], [0.44, 10.83, 21.02], [0.12, 0.32, 21.6], [0.91, 3.43, 21.37], [5.17, 2.35, 21.66], [4.04, 8.73, 21.79], [4.51, 5.48, 21.65], [3.55, 11.8, 21.78], [3.27, 0.97, 22.12], [3.98, 4.38, 22.05], [1.29, 6.33, 22.41], [4.48, 6.53, 22.4], [1.93, 8.38, 23.0], [2.99, 11.56, 22.89], [1.01, 10.51, 23.29], [2.01, 4.25, 23.5], [2.68, 1.02, 23.26], [1.8, 7.13, 23.26], [-1.1, 9.91, 23.5], [2.76, 0.0, 24.08], [5.2, 2.3, 23.99], [1.95, 1.99, 23.6], [-0.18, 4.33, 24.26], [2.18, 6.57, 24.37], [-1.15, 6.5, 24.64], [0.21, 0.37, 24.52], [4.44, 9.68, 24.54], [5.15, 3.51, 24.4], [4.02, 8.52, 24.73], [4.1, 10.68, 25.28], [4.04, 3.96, 24.94], [0.57, 5.75, 48.7], [4.14, 4.42, 48.85], [3.2, 10.63, 48.77], [-0.55, 12.04, 48.65], [2.45, 5.17, 48.34], [1.43, 11.5, 48.45], [3.88, 1.05, 48.17], [2.68, 7.3, 48.22], [0.61, 7.71, 47.84], [1.8, 1.38, 47.83], [1.36, 3.42, 47.61], [0.13, 9.72, 47.5], [-1.77, 10.97, 47.34], [-0.72, 4.62, 47.33], [0.16, 0.43, 46.82], [-0.96, 6.83, 46.74], [2.91, 5.4, 46.38], [1.88, 11.6, 46.36], [3.43, 7.41, 46.3], [4.56, 1.03, 46.26], [3.82, 9.41, 46.12], [4.92, 3.03, 45.99], [2.57, 1.55, 45.75], [1.47, 8.01, 45.8], [2.11, 3.69, 45.46], [0.93, 10.05, 45.47], [-0.8, 11.24, 45.4], [0.26, 4.88, 45.28], [-0.03, 6.85, 44.55], [1.14, 0.55, 44.49], [4.08, 7.14, 44.38], [5.3, 0.88, 44.4], [4.23, 9.84, 44.02], [5.42, 3.54, 44.01], [-0.12, 8.99, 43.96], [2.13, 10.45, 43.88], [3.4, 4.18, 43.87], [1.01, 2.7, 43.85], [1.51, 6.9, 42.94], [-0.87, 5.39, 42.88], [-1.92, 11.74, 42.86], [2.64, 0.6, 42.83], [3.38, 6.04, 42.79], [2.27, 12.39, 42.78], [3.56, 8.79, 42.33], [4.77, 2.53, 42.34], [1.4, 9.02, 42.28], [2.56, 2.7, 42.2], [2.21, 4.69, 41.57], [0.97, 10.97, 41.46], [-0.78, 12.22, 41.27], [0.33, 5.92, 41.25], [1.07, 1.64, 40.98], [0.0, 8.11, 40.92], [3.96, 6.58, 40.86], [5.11, 0.18, 40.72], [4.34, 8.61, 40.48], [5.46, 2.23, 40.42], [-1.61, 10.66, 40.18], [-0.46, 4.27, 40.04], [3.49, 2.73, 39.98], [2.42, 9.2, 39.92], [3.17, 4.92, 39.65], [1.96, 11.25, 39.62], [0.21, 12.5, 39.44], [1.29, 6.15, 39.33], [0.94, 8.14, 38.7], [2.1, 1.82, 38.61], [-1.28, 8.31, 38.56], [-0.06, 2.05, 38.57], [-1.08, 11.09, 38.12], [0.11, 4.8, 38.1], [0.87, 10.24, 38.07], [3.1, 11.73, 38.03], [4.37, 5.45, 38.02], [1.99, 3.94, 37.96], [2.49, 8.14, 37.05], [0.1, 6.63, 36.99], [1.38, 0.35, 36.98], [3.61, 1.84, 36.94], [4.36, 7.28, 36.91], [5.56, 0.99, 36.9], [-0.55, 3.77, 36.45], [-1.76, 10.03, 36.44], [2.38, 10.26, 36.4], [3.53, 3.94, 36.31], [3.18, 5.93, 35.68], [1.95, 12.21, 35.57], [2.52, 0.83, 35.39], [1.31, 7.16, 35.36], [2.05, 2.88, 35.09], [0.98, 9.35, 35.03], [-1.36, 7.82, 34.97], [-0.21, 1.42, 34.83], [-0.98, 9.85, 34.59], [0.14, 3.47, 34.53], [-0.64, 11.9, 34.29], [0.52, 5.51, 34.15], [4.47, 3.97, 34.09], [3.4, 10.44, 34.03], [4.14, 6.16, 33.76], [2.94, 12.49, 33.74], [3.51, 1.11, 33.55], [2.27, 7.39, 33.44], [1.92, 9.38, 32.81], [3.08, 3.06, 32.73], [-0.3, 9.55, 32.67], [0.92, 3.29, 32.68], [-0.11, 12.33, 32.23], [1.09, 6.04, 32.21], [1.84, 11.48, 32.19], [0.1, 0.34, 32.15], [-0.95, 6.69, 32.13], [2.96, 5.18, 32.07], [3.47, 9.36, 31.16], [1.07, 7.9, 31.12], [2.34, 1.62, 31.12], [4.58, 3.09, 31.04], [-0.95, 8.54, 31.02], [0.23, 2.24, 31.01], [0.41, 4.95, 30.62], [-0.8, 11.22, 30.59], [3.35, 11.51, 30.52], [4.51, 5.2, 30.46], [4.2, 7.18, 29.74], [5.26, 0.83, 29.66], [3.51, 2.03, 29.53], [2.34, 8.39, 29.51], [2.99, 4.1, 29.19], [1.92, 10.56, 29.22], [-0.47, 9.08, 29.02], [0.7, 2.67, 28.92], [-0.04, 11.07, 28.71], [1.06, 4.68, 28.68], [2.59, 0.49, 28.58], [1.34, 6.76, 28.51], [-0.88, 5.13, 28.3], [-1.97, 11.67, 28.19], [-0.94, 7.35, 27.87], [-0.05, 1.1, 27.81], [4.34, 2.31, 27.59], [2.96, 8.64, 27.44], [2.78, 10.69, 27.08], [3.85, 4.31, 27.13], [0.68, 11.05, 26.77], [1.8, 4.84, 26.75], [3.08, 0.59, 26.48], [2.06, 6.98, 26.55], [5.09, 0.14, 26.33], [1.21, 1.39, 26.28], [0.22, 7.55, 26.09], [3.98, 6.36, 26.54]], "relaxed_positions_A": [[-0.44, 5.56, 7.86], [3.1, 11.66, 7.59], [5.56, 1.21, 7.15], [4.72, 3.16, 8.11], [3.46, 9.51, 8.41], [4.79, 6.1, 8.34], [5.29, 0.25, 7.9], [2.55, 2.55, 8.32], [3.79, 5.34, 8.54], [1.78, 7.77, 8.95], [4.7, 7.37, 8.65], [1.34, 9.91, 9.21], [4.81, 0.53, 9.12], [0.55, 11.99, 9.54], [1.6, 5.5, 9.36], [2.13, 2.4, 9.5], [1.16, 8.7, 9.6], [-1.48, 10.79, 9.83], [1.65, 1.25, 9.89], [5.45, 3.27, 10.27], [2.13, 3.39, 10.34], [-0.32, 5.36, 10.76], [0.52, 8.44, 10.68], [4.8, 7.34, 11.04], [5.95, 1.09, 11.04], [4.21, 10.6, 10.92], [5.4, 4.26, 11.09], [2.72, 6.34, 11.4], [3.64, 9.44, 11.09], [1.01, 11.52, 11.78], [4.13, 11.48, 11.85], [3.88, 1.05, 12.15], [4.87, 4.13, 12.25], [2.8, 3.11, 12.54], [1.66, 9.39, 12.54], [2.23, 6.23, 12.57], [1.05, 12.56, 12.55], [0.77, 2.0, 12.91], [1.73, 5.12, 12.96], [-0.9, 7.2, 13.3], [2.24, 7.26, 13.35], [-0.39, 9.34, 13.69], [0.57, 12.46, 13.74], [-1.48, 11.38, 14.09], [-0.33, 5.06, 14.09], [0.25, 1.9, 14.09], [-0.9, 8.22, 14.09], [2.76, 10.3, 14.43], [6.04, 0.79, 14.48], [3.4, 2.86, 14.83], [0.25, 2.93, 14.88], [3.91, 5.01, 15.22], [-1.42, 8.13, 15.27], [2.82, 7.05, 15.61], [3.98, 0.73, 15.61], [2.24, 10.2, 15.61], [3.4, 3.89, 15.61], [0.77, 5.97, 15.96], [1.73, 9.09, 16.01], [-0.9, 11.17, 16.35], [2.24, 11.23, 16.4], [1.92, 0.67, 16.75], [2.89, 3.79, 16.8], [0.83, 2.71, 17.14], [-0.33, 9.03, 17.14], [0.25, 5.87, 17.14], [-0.9, 12.19, 17.14], [5.07, 1.63, 17.49], [-0.26, 4.75, 17.53], [3.4, 6.83, 17.88], [0.25, 6.9, 17.93], [3.91, 8.97, 18.27], [-1.42, 12.09, 18.32], [2.82, 11.01, 18.67], [3.98, 4.7, 18.67], [4.56, 1.54, 18.67], [3.4, 7.86, 18.67], [0.77, 9.93, 19.01], [4.05, 0.42, 19.06], [1.41, 2.5, 19.41], [4.56, 2.56, 19.45], [1.92, 4.64, 19.8], [2.9, 7.77, 19.85], [0.82, 6.66, 20.19], [2.02, 0.33, 20.22], [0.33, 9.83, 20.22], [1.42, 3.53, 20.2], [5.1, 5.52, 20.5], [-0.23, 8.74, 20.61], [3.66, 10.95, 20.84], [0.47, 10.83, 21.03], [0.15, 0.34, 21.67], [0.92, 3.43, 21.37], [5.17, 2.36, 21.65], [4.03, 8.76, 21.75], [4.5, 5.48, 21.63], [3.56, 11.81, 21.78], [3.27, 0.99, 22.12], [3.97, 4.39, 22.05], [1.24, 6.35, 22.45], [4.43, 6.56, 22.34], [1.95, 8.38, 23.04], [2.95, 11.54, 22.86], [0.99, 10.5, 23.33], [2.0, 4.25, 23.47], [2.67, 1.03, 23.26], [1.81, 7.13, 23.28], [-1.14, 9.98, 23.46], [2.75, 0.01, 24.08], [5.18, 2.3, 23.98], [1.94, 1.99, 23.6], [-0.18, 4.32, 24.24], [2.28, 6.56, 24.36], [-1.24, 6.46, 24.59], [0.18, 0.37, 24.46], [4.43, 9.7, 24.51], [5.14, 3.51, 24.39], [4.09, 8.52, 24.73], [4.04, 10.69, 25.24], [4.04, 3.98, 24.93], [0.57, 5.73, 48.66], [4.14, 4.4, 48.8], [3.19, 10.61, 48.73], [-0.55, 12.02, 48.61], [2.44, 5.15, 48.3], [1.42, 11.48, 48.41], [3.88, 1.03, 48.13], [2.68, 7.28, 48.18], [0.61, 7.69, 47.8], [1.8, 1.35, 47.79], [1.36, 3.4, 47.57], [0.13, 9.7, 47.46], [-1.78, 10.95, 47.3], [-0.73, 4.6, 47.29], [0.16, 0.41, 46.78], [-0.96, 6.81, 46.7], [2.91, 5.38, 46.34], [1.87, 11.58, 46.32], [3.43, 7.39, 46.26], [4.56, 1.01, 46.22], [3.82, 9.38, 46.08], [4.91, 3.01, 45.95], [2.57, 1.53, 45.71], [1.47, 7.98, 45.76], [2.11, 3.67, 45.42], [0.93, 10.03, 45.43], [-0.8, 11.22, 45.36], [0.25, 4.85, 45.24], [-0.04, 6.83, 44.51], [1.13, 0.52, 44.45], [4.07, 7.12, 44.34], [5.3, 0.86, 44.36], [4.23, 9.82, 43.98], [5.42, 3.52, 43.97], [-0.12, 8.97, 43.92], [2.13, 10.43, 43.84], [3.4, 4.16, 43.83], [1.01, 2.68, 43.81], [1.51, 6.88, 42.9], [-0.88, 5.37, 42.84], [-1.92, 11.72, 42.82], [2.63, 0.58, 42.78], [3.38, 6.02, 42.75], [2.27, 12.36, 42.74], [3.55, 8.77, 42.29], [4.77, 2.51, 42.29], [1.4, 9.0, 42.24], [2.55, 2.68, 42.15], [2.2, 4.67, 41.53], [0.97, 10.95, 41.42], [-0.78, 12.2, 41.23], [0.33, 5.89, 41.21], [1.07, 1.62, 40.94], [0.0, 8.09, 40.88], [3.95, 6.55, 40.82], [5.11, 0.16, 40.68], [4.33, 8.59, 40.44], [5.46, 2.21, 40.38], [-1.62, 10.64, 40.14], [-0.46, 4.24, 40.0], [3.49, 2.71, 39.94], [2.42, 9.18, 39.87], [3.16, 4.9, 39.6], [1.96, 11.23, 39.58], [0.21, 12.48, 39.4], [1.29, 6.13, 39.29], [0.94, 8.12, 38.66], [2.1, 1.8, 38.57], [-1.28, 8.29, 38.52], [-0.06, 2.02, 38.53], [-1.09, 11.07, 38.07], [0.11, 4.78, 38.06], [0.86, 10.22, 38.03], [3.1, 11.71, 37.99], [4.37, 5.43, 37.98], [1.98, 3.92, 37.92], [2.48, 8.12, 37.01], [0.1, 6.61, 36.95], [1.37, 0.33, 36.94], [3.61, 1.82, 36.9], [4.36, 7.26, 36.87], [5.56, 0.97, 36.85], [-0.55, 3.75, 36.41], [-1.77, 10.01, 36.4], [2.37, 10.24, 36.36], [3.53, 3.92, 36.27], [3.18, 5.91, 35.64], [1.94, 12.19, 35.53], [2.51, 0.8, 35.34], [1.31, 7.14, 35.32], [2.05, 2.86, 35.05], [0.98, 9.33, 34.99], [-1.37, 7.79, 34.93], [-0.21, 1.4, 34.79], [-0.99, 9.83, 34.55], [0.14, 3.45, 34.49], [-0.64, 11.88, 34.25], [0.51, 5.48, 34.11], [4.47, 3.95, 34.05], [3.4, 10.42, 33.99], [4.14, 6.14, 33.72], [2.93, 12.47, 33.7], [3.5, 1.09, 33.51], [2.26, 7.37, 33.4], [1.91, 9.36, 32.77], [3.08, 3.04, 32.69], [-0.3, 9.53, 32.63], [0.92, 3.26, 32.64], [-0.11, 12.31, 32.19], [1.09, 6.02, 32.17], [1.84, 11.46, 32.14], [0.1, 0.32, 32.1], [-0.95, 6.67, 32.09], [2.96, 5.16, 32.03], [3.47, 9.34, 31.12], [1.07, 7.88, 31.07], [2.34, 1.59, 31.08], [4.57, 3.06, 31.0], [-0.96, 8.52, 30.97], [0.23, 2.22, 30.97], [0.42, 4.92, 30.59], [-0.81, 11.2, 30.55], [3.35, 11.49, 30.48], [4.51, 5.18, 30.42], [4.2, 7.16, 29.7], [5.23, 0.81, 29.63], [3.5, 2.01, 29.49], [2.33, 8.37, 29.46], [2.98, 4.07, 29.17], [1.91, 10.54, 29.19], [-0.48, 9.06, 28.99], [0.71, 2.63, 28.88], [-0.05, 11.05, 28.67], [1.05, 4.65, 28.65], [2.6, 0.46, 28.54], [1.33, 6.72, 28.49], [-0.88, 5.09, 28.28], [-1.99, 11.65, 28.17], [-0.93, 7.32, 27.84], [-0.09, 1.08, 27.77], [4.34, 2.3, 27.57], [2.9, 8.63, 27.39], [2.76, 10.68, 27.05], [3.84, 4.28, 27.1], [0.65, 11.02, 26.73], [1.79, 4.79, 26.72], [3.04, 0.57, 26.42], [2.05, 6.94, 26.53], [5.06, 0.13, 26.3], [1.17, 1.37, 26.25], [0.22, 7.48, 26.04], [3.96, 6.35, 26.54]], "largest_force_eV_per_A": 0.096}, "notes_on_the_results": {"warnings": ["The joined cell has rearranged, moving an atom of O in CaCO₃ by 1.8 Å, and another search could end elsewhere.", "Alone, the slab of CaCO₃ has rearranged, moving an atom of O by 1.9 Å, much as in the joined cell. Its bare levels are that slab's, and the work is measured against it."]}, "run_times": ["structure search with the learned potential PET-MAD and D3 (272 atoms): 1,346 s on 16 vCPUs (Intel Xeon).", "r²SCAN+rVV10 potentials and edges of a bulk crystal in our DFT code, 2 runs (10 to 38 atoms): 12 to 14 s each on 16 vCPUs (AMD EPYC, Intel Xeon).", "HSE06 band edges of a bulk crystal in our DFT code (10 atoms): 6 s on 16 vCPUs (AMD EPYC).", "HSE06 band edges of a bulk crystal in our DFT code (38 atoms): 17 s on 60 vCPUs (AMD EPYC).", "r²SCAN+rVV10 relaxation of a slab in our DFT code, 3 runs (120 to 272 atoms): 199 to 2,642 s each on 16 vCPUs (AMD EPYC).", "r²SCAN+rVV10 single point of a slab in our DFT code, 3 runs (120 to 272 atoms): 55 to 353 s each on 16 vCPUs (AMD EPYC, Intel Xeon)."]}